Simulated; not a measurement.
{"series": "Adsorption of the compounds MMe3 on Si(100)-(2×1), with one F on each dimer atom", "what_changes": "the central atom M", "about": "These values are gathered from the members' own records, and the series may have further members that aren't given here. A pair of members is compared in the methods that have both. The methods disagree on it if two put it in opposite orders, each by more than any stated margin, and it's otherwise too close to tell if one is within that margin. Signs are counted likewise. A percentage is null where the mean size is within the margin. Agreement between methods doesn't show that they're right.", "quantities": [{"quantity": "adsorption energy, in eV", "methods_and_checks": ["Plane-wave PAW DFT, with one adsorbate in a periodic slab's cell. A learned potential proposed the poses, r²SCAN+rVV10 relaxed the best, and the other functionals took its lowest structure, which they relaxed again on metals and left as it was elsewhere, so another form may be lower in them. Each value is for the lowest structure found in which the adsorbate stays whole, counted from the clean slab and the free adsorbate, and is negative for binding. A member that reacted in every start, or in effect in its lowest structure, is missing. Reactions weren't searched for and no barrier was calculated, so a member with no remark on a lower product may be only metastable too. Members can also differ in their cell, as each one's coverage shows, and unlike surfaces in their slab's thickness and in how fully they're ended."], "members": [{"member": "AlMe3", "note": "0.8 per nm²; Al bonded to the surface's F at 2.07 Å; counted from the monomer, though its vapour can be largely dimers; the search also met a lower product of a reaction, at -2.27 eV in r²SCAN+rVV10; its class is unchecked against measurements", "r²SCAN+rVV10": -0.63, "rev-vdW-DF2": -0.47, "RPBE-D3": -0.28, "HSE06-D3": -0.61, "ωB97M-V": -0.69}, {"member": "GaMe3", "note": "0.8 per nm²; Ga partly bonded to the surface's F at 2.38 Å; the search also met a lower product of a reaction, at -1.22 eV in r²SCAN+rVV10; its class is unchecked against measurements", "r²SCAN+rVV10": -0.48, "rev-vdW-DF2": -0.33, "RPBE-D3": -0.18, "HSE06-D3": -0.45, "ωB97M-V": -0.52}, {"member": "InMe3", "note": "0.8 per nm²; In partly bonded to the surface's F at 2.53 Å; the search also met a lower product of a reaction, at -1.72 eV in r²SCAN+rVV10; its class is unchecked against measurements", "r²SCAN+rVV10": -0.53, "rev-vdW-DF2": -0.35, "RPBE-D3": -0.22, "HSE06-D3": -0.47, "ωB97M-V": -0.56}], "agreement": {"margin": 0.05, "all methods": {"on_each_member's_sign": {"agree": 3, "disagree": 0}, "on_each_pair's_order": {"agree": 2, "disagree": 0, "too_close_to_tell": 1}}, "rev-vdW-DF2 against r²SCAN+rVV10": {"on_each_member's_sign": {"agree": 3, "disagree": 0}, "on_each_pair's_order": {"agree": 2, "disagree": 0, "too_close_to_tell": 1}, "mean_difference": 0.163, "mean_absolute_difference_as_percent_of_the_mean_size": 29.9, "mean_absolute_difference_in_changes_between_members_as_percent_of_their_mean_size": 20.0}, "RPBE-D3 against r²SCAN+rVV10": {"on_each_member's_sign": {"agree": 3, "disagree": 0}, "on_each_pair's_order": {"agree": 2, "disagree": 0, "too_close_to_tell": 1}, "mean_difference": 0.32, "mean_absolute_difference_as_percent_of_the_mean_size": 58.5, "mean_absolute_difference_in_changes_between_members_as_percent_of_their_mean_size": 33.3}, "HSE06-D3 against r²SCAN+rVV10": {"on_each_member's_sign": {"agree": 3, "disagree": 0}, "on_each_pair's_order": {"agree": 2, "disagree": 0, "too_close_to_tell": 1}, "mean_difference": 0.0367, "mean_absolute_difference_as_percent_of_the_mean_size": 6.7, "mean_absolute_difference_in_changes_between_members_as_percent_of_their_mean_size": 26.7}, "ωB97M-V against r²SCAN+rVV10": {"on_each_member's_sign": {"agree": 3, "disagree": 0}, "on_each_pair's_order": {"agree": 2, "disagree": 0, "too_close_to_tell": 1}, "mean_difference": -0.0433, "mean_absolute_difference_as_percent_of_the_mean_size": 7.9, "mean_absolute_difference_in_changes_between_members_as_percent_of_their_mean_size": 20.0}}}]}